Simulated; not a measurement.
{"title": "Ordered monolayers of R–COOH (R = undecyl) on bare anatase TiO₂(101)", "method": "Plane-wave PAW DFT in VASP 6.6.1, at 0 K with no vibrations. rev-vdW-DF2 relaxed the structures, and r²SCAN+rVV10, optB88-vdW and BEEF-vdW are single points on those. The three vdW-DFs use VASP's recommended PAW datasets at 500 eV, and r²SCAN+rVV10 harder ones at 600 eV. The single points have real-space projectors, a dipole correction and on a metal a finer mesh of k-points than the relaxations. Smearing is Gaussian, of 0.15 eV on a metal and otherwise 0.03, and energies are extrapolated to none. At each density, rigid molecules with extended chains were packed from random starts, the learned potential PET-MAD-S with D3 relaxed and varied the best of those, and DFT relaxed the lowest few. The free molecule is the lowest of up to four conformers, with its chain extended. A second search on the potential began from the lowest arrangements of the heads and their protons that it had found with ethyl tails.", "known_errors": "This kind of calculation missed our marks against measured monolayers, each of which was compared at its measured density, or else at the one with the lowest energy per molecule. For 33 layers the change of work function was off by 0.5 to 0.6 eV (69 to 87%, by the functional), mostly too negative, which is about as poor as guessing one value. Only 8 of those were measured from a clean face, and there rev-vdW-DF2 was off by 0.4 eV (56%). The tilts of 22 were off by 23° (109%), mostly too large. The thicknesses of 13 were off by 18%, and the densities of 18 by 19%, both mostly too small. The energies are unchecked. A second, harder search of 55 random layers found a packing over 0.1 eV lower for 3 of them, by up to 0.3 eV (16%). It moved their changes of work function, which depend strongly on the packing, by about 0.14 eV (12%) on average, and by up to 1.6 eV. Finer k-points moved 16 layers' energies by at most 0.02 eV (0.3% on average). The layer is a perfect crystal with at most three molecules in its cell, on a flat face. So small a cell can space the heads unevenly, which overstates a layer's crowding. A real layer has disordered chains, domains and pinholes, and may rebuild the face, as thiolates do on Cu, Ag and Au by binding adatoms. The search started from the stated form of the head, with acidic protons free to move, so another form may be lower. No barrier to forming the layer, or to its falling apart, was calculated. The energies leave out the entropy that a gas loses on binding, and any solvent, so they don't by themselves say which density forms. ", "face": {"name": "bare anatase TiO₂(101)", "made": "The slab was cut from the bulk crystal, with 4 corrugated layers, of which the lowest is held. Its back is bare and relaxed. It keeps the lattice constants of r²SCAN+rVV10, and was relaxed again in each layer's own cell."}, "molecule": {"formula": "C₁₂H₂₄O₂", "smiles": "OC(=O)CCCCCCCCCCC", "R": "undecyl"}, "equation": "R–COOH → RCOO* + H*", "notation": "* marks what is on the face, and a negative energy is downhill from the clean face and the gas. The H* is on one of the face's anions. A tilt is from the face's normal, and the thickness runs from the clean face's highest atom to each molecule's highest, both other than H, and is averaged over the cell's molecules. The change of work function is that of the vacuum level over the face, against that under the slab. It leaves out band bending.", "layers": [{"molecules_per_nm²": 5.17, "area_per_molecule_Å²": 19.3, "molecules_in_the_cell": 2, "k_points": "3×3", "energy_of_the_equation_per_molecule_eV": {"rev-vdW-DF2": -2.07, "r²SCAN+rVV10": -2.23, "optB88-vdW": -2.59, "BEEF-vdW": -1.37}, "energy_per_area_in_rev-vdW-DF2_eV_per_nm²": -10.7, "change_of_work_function_eV": {"rev-vdW-DF2": -0.87, "r²SCAN+rVV10": -0.8, "optB88-vdW": -0.86, "BEEF-vdW": -0.77}, "tilt_of_each_tail_degrees": [31, 31], "thickness_Å": 14.1, "gauche_bonds_within_the_cell's_tails": 0, "each_molecule's_bonds_to_the_face_Å": ["O–Ti 1.92", "O–Ti 1.92"], "packings_relaxed_with_the_potential": 480, "DFT's_other_packings_above_it_eV_per_molecule": [0.02, 0.16]}, {"molecules_per_nm²": 3.45, "area_per_molecule_Å²": 29.0, "molecules_in_the_cell": 2, "k_points": "2×3", "energy_of_the_equation_per_molecule_eV": {"rev-vdW-DF2": -2.08, "r²SCAN+rVV10": -2.25, "optB88-vdW": -2.56, "BEEF-vdW": -1.58}, "energy_per_area_in_rev-vdW-DF2_eV_per_nm²": -7.2, "change_of_work_function_eV": {"rev-vdW-DF2": -1.06, "r²SCAN+rVV10": -1.04, "optB88-vdW": -1.05, "BEEF-vdW": -0.98}, "tilt_of_each_tail_degrees": [47, 58], "thickness_Å": 10.7, "gauche_bonds_within_the_cell's_tails": 0, "each_molecule's_bonds_to_the_face_Å": ["O–Ti 2.01", "O–Ti 2.02, O–Ti 2.10"], "packings_relaxed_with_the_potential": 476, "DFT's_other_packings_above_it_eV_per_molecule": [0.03, 0.13]}, {"molecules_per_nm²": 2.58, "area_per_molecule_Å²": 38.7, "molecules_in_the_cell": 1, "k_points": "3×3", "energy_of_the_equation_per_molecule_eV": {"rev-vdW-DF2": -2.04, "r²SCAN+rVV10": -2.27, "optB88-vdW": -2.54, "BEEF-vdW": -1.53}, "energy_per_area_in_rev-vdW-DF2_eV_per_nm²": -5.3, "change_of_work_function_eV": {"rev-vdW-DF2": -1.42, "r²SCAN+rVV10": -1.43, "optB88-vdW": -1.42, "BEEF-vdW": -1.35}, "tilt_of_each_tail_degrees": [63], "thickness_Å": 8.4, "gauche_bonds_within_the_cell's_tails": 0, "each_molecule's_bonds_to_the_face_Å": ["O–Ti 2.07, O–Ti 2.07"], "packings_relaxed_with_the_potential": 240, "DFT's_other_packings_above_it_eV_per_molecule": [0.02, 0.02, 0.17]}], "between_the_densities": {"molecules_per_nm²_with_the_lowest_energy_per_molecule": {"rev-vdW-DF2": 3.45, "r²SCAN+rVV10": 2.58, "optB88-vdW": 5.17, "BEEF-vdW": 3.45}, "one_density_is_within_0.05_eV_of_the_lowest_in_every_method": true, "energy_of_each_added_molecule_eV": {"from 2.58 to 3.45 per nm²": {"rev-vdW-DF2": -2.2, "r²SCAN+rVV10": -2.2, "optB88-vdW": -2.6, "BEEF-vdW": -1.7}, "from 3.45 to 5.17 per nm²": {"rev-vdW-DF2": -2.0, "r²SCAN+rVV10": -2.2, "optB88-vdW": -2.6, "BEEF-vdW": -0.9}}, "note": "An added molecule's energy is a small difference between two layers, which magnifies their errors several times."}, "structure_of_one_layer": {"molecules_per_nm²": 5.17, "cell_Å": [[1.888, 5.124, 0.0], [-7.55, 0.0, 0.0], [0.0, 0.0, 48.0]], "atoms_Å": ["O -3.78 1.53 1.00 held", "Ti -3.78 3.12 1.88 held", "O -5.66 3.63 1.66 held", "O -3.78 5.08 2.40 held", "Ti -3.78 0.34 2.41 held", "O -3.78 2.17 3.38 held", "O -5.66 5.04 4.48", "Ti -0.00 1.65 5.32", "O -5.67 2.07 5.40", "O -0.00 3.57 5.99", "Ti -5.67 3.93 6.09", "O -0.01 0.64 6.89", "O -5.66 3.57 8.05", "Ti -0.01 0.26 8.80", "O -5.67 0.66 8.94", "O -0.00 2.13 9.57", "Ti -5.67 2.50 9.70", "O -5.69 4.35 10.41", "O -5.65 2.20 11.65", "Ti -5.69 4.05 12.31", "O -0.03 4.45 12.40", "O -0.02 0.75 13.18", "Ti -5.71 1.14 13.31", "O -5.74 2.98 13.98", "O -0.00 1.53 1.00 held", "Ti -0.00 3.12 1.88 held", "O -1.89 3.63 1.66 held", "O -0.00 5.08 2.40 held", "Ti -0.00 0.34 2.41 held", "O -0.00 2.17 3.38 held", "O -1.89 5.04 4.48", "Ti -3.78 1.65 5.32", "O -1.89 2.07 5.40", "O -3.78 3.57 5.99", "Ti -1.89 3.93 6.09", "O -3.78 0.64 6.89", "O -1.89 3.57 8.05", "Ti -3.78 0.26 8.80", "O -1.90 0.66 8.94", "O -3.78 2.13 9.57", "Ti -1.89 2.50 9.70", "O -1.91 4.35 10.41", "O -1.87 2.20 11.65", "Ti -1.91 4.06 12.31", "O -3.80 4.45 12.40", "O -3.80 0.75 13.17", "Ti -1.93 1.14 13.31", "O -1.97 2.98 13.98", "O -1.87 0.45 15.10", "C -1.09 0.17 16.12", "O -0.58 -0.96 16.26", "C -0.84 1.31 17.07", "C -0.31 0.95 18.45", "C -0.01 2.21 19.26", "C 0.45 1.95 20.69", "C 0.76 3.24 21.46", "C 1.19 3.01 22.91", "C 1.51 4.31 23.65", "C 1.92 4.09 25.11", "C 2.26 5.39 25.84", "C 2.68 5.18 27.30", "C 3.04 6.48 28.01", "H -1.75 1.92 17.13", "H -0.12 1.97 16.54", "H 0.59 0.32 18.36", "H -1.05 0.33 18.98", "H 0.75 2.81 18.73", "H -0.91 2.85 19.28", "H -0.33 1.38 21.23", "H 1.34 1.30 20.69", "H -0.13 3.90 21.44", "H 1.55 3.79 20.92", "H 0.39 2.47 23.45", "H 2.07 2.34 22.93", "H 2.32 4.84 23.11", "H 0.64 4.98 23.62", "H 2.80 3.41 25.14", "H 1.12 3.56 25.64", "H 1.39 6.07 25.81", "H 3.07 5.92 25.30", "H 3.54 4.48 27.32", "H 1.87 4.66 27.85", "H 2.18 7.15 28.08", "H 3.41 6.29 29.04", "H 3.83 7.02 27.47", "O -3.75 5.57 15.10", "C -2.97 5.29 16.12", "O -2.46 4.16 16.27", "C -2.72 6.44 17.07", "C -2.20 6.07 18.45", "C -1.90 7.34 19.26", "C -1.44 7.07 20.70", "C -1.13 8.36 21.46", "C -0.70 8.14 22.91", "C -0.37 9.44 23.65", "C 0.04 9.23 25.10", "C 0.37 10.53 25.84", "C 0.79 10.32 27.29", "C 1.16 11.62 28.00", "H -3.64 7.04 17.14", "H -2.00 7.10 16.54", "H -1.29 5.44 18.36", "H -2.94 5.45 18.98", "H -1.13 7.94 18.73", "H -2.80 7.97 19.28", "H -2.22 6.50 21.24", "H -0.55 6.42 20.69", "H -2.02 9.02 21.44", "H -0.33 8.92 20.92", "H -1.50 7.60 23.45", "H 0.18 7.47 22.93", "H 0.43 9.97 23.11", "H -1.25 10.11 23.61", "H 0.91 8.55 25.14", "H -0.77 8.70 25.64", "H -0.50 11.21 25.80", "H 1.18 11.05 25.29", "H 1.66 9.63 27.32", "H -0.02 9.80 27.84", "H 0.29 12.29 28.07", "H 1.52 11.44 29.03", "H 1.95 12.16 27.46", "H -2.20 3.38 14.90", "H -5.98 3.39 14.90"]}, "run_times": ["rev-vdW-DF2 relaxation of a molecule in VASP, with the learned potential PET-MAD-S choosing the steps, 2 runs (38 atoms): 547 to 549 s each on 32 vCPUs (AMD EPYC).", "single points of a molecule in VASP, in rev-vdW-DF2, optB88-vdW, BEEF-vdW (38 atoms): 533 s on 32 vCPUs (AMD EPYC).", "single points of a molecule in VASP, in r²SCAN+rVV10 (38 atoms): 637 s on 32 vCPUs (AMD EPYC).", "search over packings with the learned potential PET-MAD-S and D3, 12 runs (70 to 148 atoms): 796 to 1,996 s each on 32 vCPUs (AMD EPYC, Intel Xeon).", "rev-vdW-DF2 relaxation in VASP, with the learned potential PET-MAD-S choosing the steps, 13 runs (72 to 148 atoms): 538 to 1,457 s each on 32 vCPUs (AMD EPYC, Intel Xeon).", "rev-vdW-DF2 relaxation in VASP, with the learned potential PET-MAD-S choosing the steps, 3 runs (48 atoms): 1,051 to 5,595 s each on 16 vCPUs (AMD EPYC).", "single points in VASP, in rev-vdW-DF2, optB88-vdW, BEEF-vdW, 4 runs (72 to 148 atoms): 613 to 2,083 s each on 32 vCPUs (AMD EPYC).", "single points in VASP, in r²SCAN+rVV10, 5 runs (48 to 148 atoms): 847 to 1,879 s each on 32 vCPUs (AMD EPYC, Intel Xeon).", "single points in VASP, in rev-vdW-DF2, with spin, 3 runs (86 to 148 atoms): 626 to 1,066 s each on 32 vCPUs (AMD EPYC, Intel Xeon).", "single points in VASP, in rev-vdW-DF2, optB88-vdW, BEEF-vdW (48 atoms): 981 s on 16 vCPUs (AMD EPYC).", "search over packings with the learned potential PET-MAD-S and D3, 6 runs (59 to 86 atoms): 293 to 1,153 s each on 16 vCPUs (AMD EPYC, Intel Xeon)."]}